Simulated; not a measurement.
{"property": "wetting of a surface by a metal: the energies of its first pseudomorphic layers", "metal": "Rh", "substrate": "bare TiN(111), ending in Ti", "series": ["Whole layers on bare TiN(111), ending in Ti, by the metal", "Whole layers of Rh, by the substrate"], "slab": "The slab was cut from the bulk crystal, with 7 atomic layers, of which 4 are Ti. The lowest 3 are held at the bulk's places. A held layer of O covers its back. Its cell has 8 atoms. This slab's lowest state is magnetic in r²SCAN+rVV10, and more weakly so in RPBE, which wasn't checked against a measurement.", "method": "Plane-wave PAW DFT, with a dipole correction, a 16×16 k-mesh and 0.15 eV of Gaussian smearing, from which the energies are extrapolated to none. r²SCAN+rVV10 (cutoff 570 eV) chose the structures. PBEsol (510 eV), rev-vdW-DF2 (510 eV) and RPBE (510 eV) relaxed those again wherever they give a value, with no wider search. All are on r²SCAN+rVV10's lattice. In the DFT code each final energy had a search for lower electronic states with collinear spins, which doesn't try every magnetic order. There is no spin–orbit, zero-point or thermal term, and no vibrations were calculated. The free atom is in each method's lowest state, which needn't be the real atom's.", "search": "Each layer has one atom in the face's smallest cell. It was relaxed from several symmetric places on each of the lowest stacks so far. Each method then relaxed the best again from a shifted start with no symmetry, while the other places may be saddles. The face's smallest cell allows nothing with a longer period, such as a slightly denser or looser layer, a dislocation, a ripple, or an alloy or antiferromagnetic order within a layer, any of which could lie lower. The clean face is unreconstructed too, which favours wetting where the real one reconstructs.", "definitions": "A layer's energy is the best stack's with it less the best without it, for each atom, over the unstrained bulk metal. If the first is negative, a whole layer is lower than large islands on this bare surface, so the metal wets it in equilibrium. If it's positive, this pseudomorphic layer alone doesn't wet.", "known_errors": "This method missed our own mark against measurements. In r²SCAN+rVV10 the first layer's sign gave the observed growth in 29 of 35 pairs, and wrongly said 'wets' in 1 and 'does not wet' in 5, while guessing that metals alone are wetted gets 29. Most of the latter misses are cobalt's. Real growth needn't be in equilibrium, and no nitride or carbide was among those pairs. On twelve of their own faces, metals' layers, which should be zero, were within 0.04 eV of it (about 1% of their cohesive energies). The smallest cell can hold a layer that isn't stable. ", "doubts": ["Some of these results are doubtful; see the notes after them."], "layers'_energies_over_the_bulk_metal_eV": {"layer 1": {"r²SCAN+rVV10": -0.92, "PBEsol": -0.8, "rev-vdW-DF2": -0.92, "RPBE": -1.01}, "layer 2": {"r²SCAN+rVV10": 0.83, "PBEsol": 0.97, "rev-vdW-DF2": 0.87, "RPBE": 0.73}, "layer 3": {"r²SCAN+rVV10": 0.27, "PBEsol": 0.33, "rev-vdW-DF2": 0.27, "RPBE": 0.22}}, "agreement_on_the_sign": {"layer 1": "all 4 methods agree", "layer 2": "all 4 methods agree", "layer 3": "all 4 methods agree"}, "first_layer's_change_of_the_surface_energy_J_per_m2": {"r²SCAN+rVV10": -1.9, "PBEsol": -1.66, "rev-vdW-DF2": -1.91, "RPBE": -2.1}, "first_layer's_binding_against_free_atoms_eV": {"r²SCAN+rVV10": 6.71, "PBEsol": 7.47, "rev-vdW-DF2": 7.03, "RPBE": 6.0}, "free_atom's_unpaired_electrons": {"r²SCAN+rVV10": 3.0, "PBEsol": 3.0, "rev-vdW-DF2": 3.0, "RPBE": 3.0}, "bulk_metal_cohesive_energy_eV": {"r²SCAN+rVV10": 5.79, "PBEsol": 6.67, "rev-vdW-DF2": 6.11, "RPBE": 4.99}, "in_r²SCAN+rVV10": {"surface_cell_ang": [[2.587, -1.494], [0.0, 2.987]], "bulk_metal": "fcc, with a = 3.788 Å", "principal_strains_of_the_layers_percent": {"against its own fcc (111)": [11.5, 11.5]}, "clean_slab": {"work_function_eV": 4.57}, "with 1 layer": {"neighbours_beneath_from_the_first_layer_up": ["3 Ti at 2.53 Å, and straight above Ti at a depth of 4.27 Å"], "top_layer's_other_places_over_this_one_eV": {"3 Ti at 2.56 Å, and straight above N at a depth of 3.11 Å": 0.14, "1 Ti at 2.15 Å, and straight above Ti at a depth of 2.15 Å": 0.7}, "bader_charges_from_the_first_layer_up_e": [-0.74], "Hirshfeld_moments_from_the_first_layer_up_muB": [0.0], "top_layer's_d_band_centre_within_-10_to_8_eV_of_the_Fermi_level_eV": -1.7, "work_function_eV": 4.25, "atoms_ang": ["O 0.000 0.000 2.000", "Ti 1.725 0.000 2.950", "N 0.862 1.494 4.170", "Ti 0.000 0.000 5.389", "N 1.725 0.000 6.613", "Ti 0.862 1.494 7.840", "N 0.000 0.000 9.066", "Ti 1.725 0.000 10.260", "Rh 3.449 -2.987 12.109"]}, "with 2 layers": {"neighbours_beneath_from_the_first_layer_up": ["3 Ti at 2.63 Å, and straight above Ti at a depth of 4.39 Å", "3 Rh at 2.65 Å, and straight above Ti at a depth of 4.00 Å"], "bader_charges_from_the_first_layer_up_e": [-0.62, -0.06], "Hirshfeld_moments_from_the_first_layer_up_muB": [0.5, 1.34], "top_layer's_d_band_centre_within_-10_to_8_eV_of_the_Fermi_level_eV": -1.52, "work_function_eV": 4.77, "atoms_ang": ["O 0.000 0.000 2.000", "Ti 1.725 0.000 2.950", "N 0.862 1.494 4.170", "Ti 0.000 0.000 5.389", "N 1.724 0.000 6.618", "Ti 0.862 1.493 7.845", "N 0.000 0.000 9.064", "Ti 1.724 -0.001 10.245", "Rh 3.448 -2.988 12.230", "Rh 4.310 -4.482 14.244"]}, "with 3 layers": {"neighbours_beneath_from_the_first_layer_up": ["3 Ti at 2.61 Å, and straight above Ti at a depth of 4.37 Å", "3 Rh at 2.71 Å, and straight above Ti at a depth of 4.05 Å", "1 Rh at 2.60 Å and 2 Rh at 2.61 Å, and straight above Rh at a depth of 4.04 Å"], "bader_charges_from_the_first_layer_up_e": [-0.69, 0.03, -0.04], "Hirshfeld_moments_from_the_first_layer_up_muB": [0.24, 1.21, 1.45], "top_layer's_d_band_centre_within_-10_to_8_eV_of_the_Fermi_level_eV": -1.64, "work_function_eV": 4.65, "atoms_ang": ["O 0.000 0.000 2.000", "Ti 1.725 0.000 2.950", "N 0.862 1.494 4.170", "Ti 0.000 0.000 5.389", "N 1.725 0.000 6.617", "Ti 0.862 1.493 7.844", "N 0.000 -0.001 9.066", "Ti 1.725 -0.001 10.249", "Rh 3.451 -2.990 12.211", "Rh 4.313 -4.484 14.296", "Rh 6.038 -7.471 16.248"]}}, "notes_on_the_results": {"doubts": ["The clean slab is magnetic in r²SCAN+rVV10, PBEsol, rev-vdW-DF2 and RPBE, which may be an artefact, and the energies there include whatever of that magnetism the metal quenches."]}, "run_times": ["r²SCAN+rVV10 relaxation of a clean slab (8 atoms): 151 s on 16 vCPUs (AMD EPYC).", "r²SCAN+rVV10 relaxation of whole layers, with the search for lower states, in the DFT code, 29 runs (9 to 11 atoms): 86 to 1,592 s each on 8 vCPUs (AMD EPYC, Intel Xeon).", "r²SCAN+rVV10 relaxation of whole layers from a shifted start, with no symmetry, in the DFT code, 3 runs (9 to 11 atoms): 98 to 104 s each on 8 vCPUs (AMD EPYC).", "PBEsol relaxation of a clean slab (8 atoms): 11 s on 16 vCPUs (AMD EPYC).", "PBEsol relaxation of whole layers, with the search for lower states, in the DFT code, 3 runs (9 to 11 atoms): 75 to 128 s each on 8 vCPUs (AMD EPYC).", "PBEsol relaxation of whole layers from a shifted start, with no symmetry, in the DFT code, 3 runs (9 to 11 atoms): 50 to 96 s each on 8 vCPUs (AMD EPYC).", "rev-vdW-DF2 relaxation of a clean slab (8 atoms): 10 s on 16 vCPUs (AMD EPYC).", "rev-vdW-DF2 relaxation of whole layers, with the search for lower states, in the DFT code, 3 runs (9 to 11 atoms): 79 to 136 s each on 8 vCPUs (AMD EPYC).", "rev-vdW-DF2 relaxation of whole layers from a shifted start, with no symmetry, in the DFT code, 3 runs (9 to 11 atoms): 55 to 83 s each on 8 vCPUs (AMD EPYC).", "RPBE relaxation of a clean slab (8 atoms): 12 s on 16 vCPUs (AMD EPYC).", "RPBE relaxation of whole layers, with the search for lower states, in the DFT code, 3 runs (9 to 11 atoms): 75 to 152 s each on 8 vCPUs (AMD EPYC).", "RPBE relaxation of whole layers from a shifted start, with no symmetry, in the DFT code, 3 runs (9 to 11 atoms): 59 to 84 s each on 8 vCPUs (AMD EPYC).", "r²SCAN+rVV10 single point of a clean slab, with the search for lower states, in the DFT code (8 atoms): 94 s on 16 vCPUs (AMD EPYC).", "r²SCAN+rVV10 states of a free atom in the DFT code (1 atoms): 56 s on 8 vCPUs (AMD EPYC).", "r²SCAN+rVV10 relaxation of a bulk metal in the DFT code (1 atoms): 12 s on 8 vCPUs (AMD EPYC).", "PBEsol single point of a clean slab, with the search for lower states, in the DFT code (8 atoms): 49 s on 16 vCPUs (AMD EPYC).", "PBEsol states of a free atom in the DFT code (1 atoms): 18 s on 8 vCPUs (AMD EPYC).", "PBEsol relaxation of a bulk metal in the DFT code (1 atoms): 8 s on 8 vCPUs (AMD EPYC).", "rev-vdW-DF2 single point of a clean slab, with the search for lower states, in the DFT code (8 atoms): 74 s on 16 vCPUs (AMD EPYC).", "rev-vdW-DF2 states of a free atom in the DFT code (1 atoms): 38 s on 8 vCPUs (AMD EPYC).", "rev-vdW-DF2 relaxation of a bulk metal in the DFT code (1 atoms): 8 s on 8 vCPUs (AMD EPYC).", "RPBE single point of a clean slab, with the search for lower states, in the DFT code (8 atoms): 52 s on 16 vCPUs (AMD EPYC).", "RPBE states of a free atom in the DFT code (1 atoms): 24 s on 8 vCPUs (AMD EPYC).", "RPBE relaxation of a bulk metal in the DFT code (1 atoms): 8 s on 8 vCPUs (AMD EPYC)."]}